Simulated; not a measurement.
{"title": "A molecule parts over two of the surface's atoms (the etchant: HCl; the proton's relay: none; the surface: bare In₀.₅Ga₀.₅As(110); the earlier steps: 2 × HCl on one As; the atoms to which its halves are drawn: In and AsH₂)", "sort": "a molecule parts over two of the surface's atoms", "series": [{"series": "A molecule parts over two of the surface's atoms (the etchant: HCl; the proton's relay: none; the earlier steps: 2 × HCl on one anion; the atoms to which its halves are drawn: a cation and AsH₂)", "what_changes": "the surface and its site", "here": "bare In₀.₅Ga₀.₅As(110); In and AsH₂"}, {"series": "A molecule parts over two of the surface's atoms (the etchant: HX; the proton's relay: none; the surface: bare In₀.₅Ga₀.₅As(110); the earlier steps: 2 × HX on one As; the atoms to which its halves are drawn: In and AsH₂)", "what_changes": "the halogen X", "here": "Cl"}], "method": "The structures were to be converged with r²SCAN+rVV10 on a slab, in VASP 6.6.1, after any search for them with a learned potential.", "no_result": "The potential found no product of an earlier step that holds together. ", "run_times": ["search for the lowest product with the learned potential PET-MAD and D3(BJ), 2 runs (62 to 64 atoms): 117 to 136 s each on 16 vCPUs (AMD EPYC, Intel Xeon).", "r²SCAN+rVV10 relaxation in VASP, with the learned potential PET-MAD choosing the steps, 4 runs (60 to 62 atoms): 591 to 775 s each on 32 vCPUs (AMD EPYC).", "r²SCAN+rVV10 single point in VASP, after a rough start in RPBE, 4 runs (60 to 62 atoms): 994 to 1,972 s each on 32 vCPUs (AMD EPYC).", "r²SCAN+rVV10 relaxation of a molecule in VASP, with the learned potential PET-MAD choosing the steps (2 atoms): 57 s on 8 vCPUs (AMD EPYC).", "r²SCAN+rVV10 single point of a molecule in VASP, after a rough start in RPBE (2 atoms): 91 s on 8 vCPUs (AMD EPYC)."]}